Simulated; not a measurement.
{"series": "Ordered monolayers: R = phenyl; bare Ni(111); 4.81 molecules per nm²", "what_changes": "the head", "about": "These values are gathered from the members' own records, and the series may have further members that aren't given here. A pair of members is compared in the methods that have both. The methods disagree on it if two put it in opposite orders, each by more than any stated margin, and it's otherwise too close to tell if one is within that margin. Signs are counted likewise. A percentage is null where the mean size is within the margin. Agreement between methods doesn't show that they're right.", "quantities": [{"quantity": "the energy of the equation, per molecule, in eV", "methods_and_checks": ["Plane-wave PAW DFT in VASP 6.6.1, at 0 K with no vibrations. rev-vdW-DF2 relaxed the structures, and r²SCAN+rVV10, optB88-vdW and BEEF-vdW are single points on those. These calculations missed our marks against measured monolayers, as their changes of work function are off by 69 to 87%, mostly too negative, and their energies are unchecked. A second, harder search of 55 random layers found a packing over 0.1 eV lower for 3 of them, by up to 0.3 eV (16%). It moved their changes of work function, which depend strongly on the packing, by about 0.14 eV (12%) on average, and by up to 1.6 eV."], "members": [{"member": "R–COOH → RCOO* + ½ H₂", "rev-vdW-DF2": -1.25, "r²SCAN+rVV10": -1.63, "optB88-vdW": -1.5, "BEEF-vdW": -0.88}, {"member": "R–C≡CH → RCC* + ½ H₂", "rev-vdW-DF2": -2.14, "r²SCAN+rVV10": -2.29, "optB88-vdW": -2.12, "BEEF-vdW": -1.33}, {"member": "R–NH₂ → RNH₂*", "note": "This layer is overcrowded: in rev-vdW-DF2 that of 3.85 per nm², at -1.33 eV a molecule, is lower even per area. Not every molecule has a bond to the face, going by distances. A ring has leant over, and binds the metal through its own carbons, so its values are unlike an upright layer's, which in BEEF-vdW is often the lower.", "rev-vdW-DF2": -1.01, "r²SCAN+rVV10": -1.11, "optB88-vdW": -0.99, "BEEF-vdW": -0.22}, {"member": "R–OH → RO* + ½ H₂", "note": "This layer is overcrowded: in rev-vdW-DF2 that of 3.85 per nm², at -1.19 eV a molecule, is lower even per area.", "rev-vdW-DF2": -0.81, "r²SCAN+rVV10": -1.16, "optB88-vdW": -0.99, "BEEF-vdW": -0.37}, {"member": "R–PO(OH)₂ → RPO₃* + H₂", "rev-vdW-DF2": -1.12, "r²SCAN+rVV10": -1.72, "optB88-vdW": -1.39, "BEEF-vdW": -0.49}, {"member": "R–PO(OH)₂ → RPO₃H* + ½ H₂", "rev-vdW-DF2": -1.69, "r²SCAN+rVV10": -2.16, "optB88-vdW": -1.98, "BEEF-vdW": -0.97}, {"member": "R–SH → RS* + ½ H₂", "rev-vdW-DF2": -1.9, "r²SCAN+rVV10": -2.11, "optB88-vdW": -1.96, "BEEF-vdW": -1.32}, {"member": "R–SO₃H → RSO₃* + ½ H₂", "rev-vdW-DF2": -1.31, "r²SCAN+rVV10": -1.93, "optB88-vdW": -1.58, "BEEF-vdW": -0.78}], "agreement": {"margin": 0.1, "all methods": {"on_each_member's_sign": {"agree": 8, "disagree": 0}, "on_each_pair's_order": {"agree": 22, "disagree": 1, "too_close_to_tell": 5}}, "r²SCAN+rVV10 against rev-vdW-DF2": {"on_each_member's_sign": {"agree": 8, "disagree": 0}, "on_each_pair's_order": {"agree": 24, "disagree": 0, "too_close_to_tell": 4}, "mean_difference": -0.36, "mean_absolute_difference_as_percent_of_the_mean_size": 25.6, "mean_absolute_difference_in_changes_between_members_as_percent_of_their_mean_size": 43.1}, "optB88-vdW against rev-vdW-DF2": {"on_each_member's_sign": {"agree": 8, "disagree": 0}, "on_each_pair's_order": {"agree": 25, "disagree": 0, "too_close_to_tell": 3}, "mean_difference": -0.16, "mean_absolute_difference_as_percent_of_the_mean_size": 12.1, "mean_absolute_difference_in_changes_between_members_as_percent_of_their_mean_size": 27.8}, "BEEF-vdW against rev-vdW-DF2": {"on_each_member's_sign": {"agree": 8, "disagree": 0}, "on_each_pair's_order": {"agree": 24, "disagree": 1, "too_close_to_tell": 3}, "mean_difference": 0.609, "mean_absolute_difference_as_percent_of_the_mean_size": 43.4, "mean_absolute_difference_in_changes_between_members_as_percent_of_their_mean_size": 35.1}}}, {"quantity": "the change of work function, in eV", "methods_and_checks": ["Plane-wave PAW DFT in VASP 6.6.1, at 0 K with no vibrations. rev-vdW-DF2 relaxed the structures, and r²SCAN+rVV10, optB88-vdW and BEEF-vdW are single points on those. These calculations missed our marks against measured monolayers, as their changes of work function are off by 69 to 87%, mostly too negative, and their energies are unchecked. A second, harder search of 55 random layers found a packing over 0.1 eV lower for 3 of them, by up to 0.3 eV (16%). It moved their changes of work function, which depend strongly on the packing, by about 0.14 eV (12%) on average, and by up to 1.6 eV."], "members": [{"member": "R–COOH → RCOO* + ½ H₂", "rev-vdW-DF2": -1.72, "r²SCAN+rVV10": -1.63, "optB88-vdW": -1.68, "BEEF-vdW": -1.55}, {"member": "R–C≡CH → RCC* + ½ H₂", "rev-vdW-DF2": -1.45, "r²SCAN+rVV10": -1.16, "optB88-vdW": -1.41, "BEEF-vdW": -1.25}, {"member": "R–NH₂ → RNH₂*", "note": "This layer is overcrowded: in rev-vdW-DF2 that of 3.85 per nm², at -1.33 eV a molecule, is lower even per area. Not every molecule has a bond to the face, going by distances. A ring has leant over, and binds the metal through its own carbons, so its values are unlike an upright layer's, which in BEEF-vdW is often the lower.", "rev-vdW-DF2": -3.0, "r²SCAN+rVV10": -2.86, "optB88-vdW": -2.96, "BEEF-vdW": -2.86}, {"member": "R–OH → RO* + ½ H₂", "note": "This layer is overcrowded: in rev-vdW-DF2 that of 3.85 per nm², at -1.19 eV a molecule, is lower even per area.", "rev-vdW-DF2": -1.43, "r²SCAN+rVV10": -1.17, "optB88-vdW": -1.37, "BEEF-vdW": -1.24}, {"member": "R–PO(OH)₂ → RPO₃* + H₂", "rev-vdW-DF2": -1.37, "r²SCAN+rVV10": -1.11, "optB88-vdW": -1.3, "BEEF-vdW": -1.13}, {"member": "R–PO(OH)₂ → RPO₃H* + ½ H₂", "rev-vdW-DF2": -1.59, "r²SCAN+rVV10": -1.51, "optB88-vdW": -1.54, "BEEF-vdW": -1.39}, {"member": "R–SH → RS* + ½ H₂", "rev-vdW-DF2": -1.94, "r²SCAN+rVV10": -1.8, "optB88-vdW": -1.88, "BEEF-vdW": -1.73}, {"member": "R–SO₃H → RSO₃* + ½ H₂", "rev-vdW-DF2": -2.73, "r²SCAN+rVV10": -2.74, "optB88-vdW": -2.7, "BEEF-vdW": -2.57}], "agreement": {"margin": 0.3, "all methods": {"on_each_member's_sign": {"agree": 8, "disagree": 0}, "on_each_pair's_order": {"agree": 16, "disagree": 0, "too_close_to_tell": 12}}, "r²SCAN+rVV10 against rev-vdW-DF2": {"on_each_member's_sign": {"agree": 8, "disagree": 0}, "on_each_pair's_order": {"agree": 16, "disagree": 0, "too_close_to_tell": 12}, "mean_difference": 0.156, "mean_absolute_difference_as_percent_of_the_mean_size": 8.3, "mean_absolute_difference_in_changes_between_members_as_percent_of_their_mean_size": 18.0}, "optB88-vdW against rev-vdW-DF2": {"on_each_member's_sign": {"agree": 8, "disagree": 0}, "on_each_pair's_order": {"agree": 17, "disagree": 0, "too_close_to_tell": 11}, "mean_difference": 0.0487, "mean_absolute_difference_as_percent_of_the_mean_size": 2.6, "mean_absolute_difference_in_changes_between_members_as_percent_of_their_mean_size": 2.3}, "BEEF-vdW against rev-vdW-DF2": {"on_each_member's_sign": {"agree": 8, "disagree": 0}, "on_each_pair's_order": {"agree": 17, "disagree": 0, "too_close_to_tell": 11}, "mean_difference": 0.189, "mean_absolute_difference_as_percent_of_the_mean_size": 9.9, "mean_absolute_difference_in_changes_between_members_as_percent_of_their_mean_size": 5.4}}}]}